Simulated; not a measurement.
{"reaction": "NH3 + SiH(NH2)3 → H2 + Si(NH2)4", "site": "SiH(NH2)3 stands for a hydride on nitride. The surface is silicon nitride.", "what": "Exchange. It breaks H–N and Si–H, and makes H–H and Si–N.", "about": "In area-selective deposition, unwanted growth often starts at a few sites or flaws of the surface that should stay bare. This is one first reaction at such a site, of a precursor, a fragment of one, an inhibitor, a co-reactant or a by-product. The second reactant is a small molecule that stands for one site of a surface, and its other groups only cap the bonds that would go on into the solid. It's free in the gas, so it lacks the solid's stiffness, crowding and neighbouring sites, and a cap that bends round and binds can set a value or a trend. Each molecule is taken as a monomer, though some dimerise, as many of Al's do. The entropies and rates are those of two free molecules, so they don't give a chance of sticking to a surface. The reaction was listed by rule, so the same pair may react faster in another way, and its molecules may never have been made. A complex may be held by a cap, and needn't be the lowest. Formulas show which atoms were joined at the start, and no multiple bonds.", "method": {"program": "PySCF 2.15.1, in Gaussian basis sets with density fitting. Elements beyond Kr have scalar-relativistic core potentials, and lighter ones no relativity.", "search": "The learned potential OrbMol-v2 searched each molecule's shapes, conformers and spins. It sought the path from random guesses with the bonds half made, and by drawing the free molecules together, and followed each saddle down on both sides. Isomers of one complex are taken to interconvert freely.", "structures": "The lowest few forms of each molecule and the lowest path's saddles were relaxed in ωB97X-D3(BJ), in def2-TZVP with def2-SVP on C and H. So were that path's intermediates, and the reactants' complex and the deepest one where the potential binds them by over 34 kJ/mol, in one whole spin. That functional also gave the harmonic vibrations (by finite differences), the dipoles, the Mayer bond orders and the Hirshfeld charges, whose free atoms are spherical, spin-restricted Hartree–Fock ones.", "energies": "Single points on those structures in def2-TZVPD, with no counterpoise correction. ωB97M-V is the main method, and each molecule has the spin that is lowest in it. Open shells are unrestricted, and so is a singlet saddle, pair's complex or molecule with a partly filled d shell, where ωB97X-D3(BJ) finds that lower. Those states were tested for stability only in that functional, from which the others start. The d⁰ molecules of Cr, Ru and Os were tested too, unless a doubt says otherwise, but are taken as open shells only where all four functionals prefer that by 8 kJ/mol or more, since exact exchange favours it. Other singlet molecules are restricted and untested. r²SCAN has no exact exchange, and usually puts barriers too low. Spin–orbit coupling is left out, but for the levels of free O, OH and halogen atoms, which are from separate first-order PBE0 runs in our DFT code.", "CCSD(T)": "On restricted Hartree–Fock orbitals with a frozen core, in def2-TZVPP, plus MP2's change on going to def2-QZVPP. It isn't extrapolated to a complete basis. Transition metals' outer s and p shells, and the d shells of Ga to Br and In to I, are correlated in these valence bases with no counterpoise correction, which overbinds their saddles and complexes (by up to 26 kJ/mol, or 39%, in a few tests in MP2).", "thermal_terms": "Ideal gases at 1 bar, of rigid rotors with unscaled harmonic vibrations, each in one conformer. The entropy of modes under about 100 cm⁻¹ is damped by Grimme's formula. All the methods share these terms.", "rates": "Transition-state theory from the free reactants over each saddle, with Eckart's tunnelling. That is in series with their meeting, as hard spheres 5 Å across, and with the products' parting, by detailed balance with such a meeting (or for a single product, with its falling apart at kT/h). They're forward rates, in the limit of high pressure, with any complex in a steady state. An error of 10 kJ/mol changes one eightfold at 300 °C. The shared entropies' error can be tenfold too, and isn't in the spread."}, "known_errors": ["Against measurements on small molecules, ωB97M-V missed three of our five marks. Its reaction enthalpies are off by 7 kJ/mol on average (8%) in 27 cases with no transition metal, which passed, and by 20 (24%) in 14 with one, which missed. Its 16 rates of abstraction are off threefold on average, which passed. Its 12 other rates are off twentyfold, and their changes between like cases by 106%, which missed. The worst are its only two of transition metals: Ti(NMe2)4 with NH3 is ten million times too slow, for no known reason, and Fe(CO)4 with H2, which changes spin, 20,000 times too fast. Its 20 activation energies are off by 7 kJ/mol (42%), which missed. In that order CCSD(T), which lacks that Ti case, is off by 6%, 16%, elevenfold, eightfold and 21%. Four more cases have no calculated rate. Nearly all the rates are of silanes and germanes, and none is of Mo, W, Ru, Rh or Ir, nor of an exchange between centres, a silylation, an addition to an oxo or a transfer of O.", "In 47 random cases with a rate, most of them small, a separate search from other random starts gave one over ten times higher in 1 (2%), by 300,000 times, and over ten times lower in 2.", "DFT refines only the potential's lowest saddle for a stage, unless that fails. ", "No site's model was checked against a measurement on a surface. So a small difference between two sites may be chance."], "molecules": {"NH3": {"spin": "singlet", "reacting_bonds": ["H–N 1.01 Å, order 1.00"], "dipole_D": 1.7, "symmetry_number": 3}, "SiH(NH2)3": {"spin": "singlet", "reacting_bonds": ["Si–H 1.49 Å, order 0.95"], "charges_e": ["Si +0.42"], "dipole_D": 1.11, "symmetry_number": 1}, "H2": {"spin": "singlet", "reacting_bonds": ["H–H 0.76 Å, order 1.00"], "dipole_D": 0.0, "symmetry_number": 2}, "Si(NH2)4": {"spin": "singlet", "reacting_bonds": ["Si–N 1.72 Å, order 1.18"], "charges_e": ["Si +0.46"], "dipole_D": 0.01, "symmetry_number": 4}}, "reaction_enthalpy_at_298_K_kJ_mol": {"ωB97M-V": -64.3, "PW6B95-D3(BJ)": -61.5, "PBE0-D3(BJ)": -59.1, "r²SCAN-D4": -67.4, "CCSD(T)": -63.7, "range": "8.3 kJ/mol, 13% of their mean size", "signs": "agree"}, "of_which_zero_point_kJ_mol": -14.4, "reaction_entropy_at_298_K_J_mol_K": -49.9, "ωB97M-V_reaction_free_energy_at_1_bar_kJ_mol": {"100 °C": -45.9, "200 °C": -41.6, "300 °C": -37.7, "400 °C": -34.1}, "paths": [{"whole_spin": "singlet", "tries": 224, "path": "The lowest found. A lower one may exist.", "stages": [{"saddle_between": "the reactants' complex and the products' complex, by descents on the potential, whose saddle is like this one", "imaginary_mode_cm-1": "1288i", "enthalpy_over_the_free_reactants_at_298_K_kJ_mol": {"ωB97M-V": 131.4, "PW6B95-D3(BJ)": 132.3, "PBE0-D3(BJ)": 120.4, "r²SCAN-D4": 118.4, "CCSD(T)": 141.5, "range": "23.1 kJ/mol, 18% of their mean size", "signs": "agree"}, "of_which_zero_point_kJ_mol": -1.1, "entropy_at_298_K_J_mol_K": -166.8, "parting": ["H–N 1.20 Å, order 0.50", "Si–H 1.96 Å, order 0.46"], "forming": ["H–H 1.17 Å, order 0.44", "Si–N 1.88 Å, order 0.71"], "other_bonds_between_the_two": ["H–Si 1.96 Å, order 0.17"], "charge_on_the_first_reactants_atoms_e": 0.15, "structure_Å": "N 0.00 0.00 0.00; H 0.79 -0.60 -0.24; H -0.87 -0.52 0.02; H 0.17 0.80 0.87; N 1.55 2.23 -1.02; H 1.99 2.68 -0.24; H 1.86 2.59 -1.91; Si -0.06 1.66 -0.88; H 0.25 1.96 1.03; N -0.34 1.27 -2.56; H -1.24 0.90 -2.85; H 0.39 0.83 -3.10; N -1.59 2.37 -0.53; H -2.12 2.76 -1.29; H -1.73 2.85 0.34"}]}], "rates": {"°C": [100, 200, 300, 400], "log10_rate_constant_cm3_per_molecule_and_s": {"ωB97M-V": [-33.0, -29.1, -26.5, -24.7], "PW6B95-D3(BJ)": [-33.1, -29.2, -26.6, -24.7], "PBE0-D3(BJ)": [-31.4, -27.9, -25.5, -23.8], "r²SCAN-D4": [-31.1, -27.7, -25.3, -23.6], "CCSD(T)": [-34.4, -30.2, -27.4, -25.4], "range": [3.3, 2.5, 2.1, 1.8]}, "ωB97M-V_log10_chance_per_collision": [-23.7, -19.9, -17.4, -15.6], "ωB97M-V_limited_at_300_°C_by": "a saddle", "ωB97M-V_tunnelling_factor_at_the_highest_saddle": [3.7, 2.1, 1.6, 1.4]}, "run_times": ["search over shapes, conformers and spins, with the learned potential OrbMol-v2, 4 runs (2 to 13 atoms): 12 to 44 s each on 4 vCPUs (AMD EPYC, Intel Xeon).", "ωB97X-D3(BJ) relaxations and vibrations, and single points in four functionals, in PySCF, 2 runs (2 to 4 atoms): 8 to 16 s each on 4 vCPUs (AMD EPYC).", "ωB97X-D3(BJ) relaxations and vibrations, and single points in four functionals, in PySCF, 2 runs (11 to 13 atoms): 147 to 249 s each on 8 vCPUs (AMD EPYC).", "search for a reaction's path, with the learned potential OrbMol-v2, 2 runs (15 atoms): 256 to 441 s each on 16 vCPUs (AMD EPYC, Intel Xeon).", "ωB97X-D3(BJ) saddle search and vibrations, and single points in four functionals, in PySCF (15 atoms): 345 s on 8 vCPUs (Intel Xeon).", "CCSD(T) in a triple-zeta basis, and MP2 in that and a quadruple-zeta one, in PySCF (15 atoms): 848 s on 16 vCPUs (AMD EPYC).", "CCSD(T) in a triple-zeta basis, and MP2 in that and a quadruple-zeta one, in PySCF, 2 runs (2 to 4 atoms): 4 to 8 s each on 4 vCPUs (AMD EPYC).", "CCSD(T) in a triple-zeta basis, and MP2 in that and a quadruple-zeta one, in PySCF, 2 runs (11 to 13 atoms): 273 to 657 s each on 8 vCPUs (AMD EPYC)."]}